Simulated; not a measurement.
{"film": "amorphous In–Ga–Zn oxide (In:Ga:Zn = 3:1:2)", "defect": "an oxygen vacancy", "series": "Oxygen vacancies in amorphous In–Ga–Zn oxide (In:Ga:Zn = 3:1:2), from site to site", "method": "Plane-wave PAW DFT in our DFT code, at the one k-point (¼, ¼, ¼) and at the film's own fixed lattice. r²SCAN found the structures, with the middle of a smooth cutoff at 330 eV in the searches and then at 540 eV. HSE06, DD-PBE0 and HISS are single points at those structures, at 510 eV. DD-PBE0 has 1/ε∞ = 0.26 of exact exchange, by the film's calculated ε∞, and HISS is a double range-separated hybrid. An even number of electrons was relaxed without spin, and then tested for a lower magnetic state in r²SCAN, but in the hybrids only at saddles with a narrow gap. \"HSE06, relaxed\" is no single point, but has each structure converged again in HSE06. At each charge DFT relaxed starting structures about the site, and for a full shell that stayed there a learned potential proposed more. The lowest form at the site was taken, which needn't be the lowest in the cell. Where hops were searched, it then settled, step by step, into any lower minimum that it reaches with its electrons kept, either over less than 0.2 eV or, if that minimum is no hop away, by a way no higher than its lowest hop. Values are for the settled form unless they say otherwise. A vacancy lies at that O site of the perfect film which is left over when all O are matched to those by the least movement, so it can move while trapped electrons stay on some of the same metals. An ionised one often settles at another site, and its main level then includes that move. Annealing, which wasn't done, would let an ionised one find lower sites and the glass close up further about it, and so raise its levels. A hop moves an O or H by over 1.5 Å to another site, or changes what an H is bonded to. It keeps any trapped electrons at every minimum and saddle on its way, and in r²SCAN has a barrier back of at least 0.15 eV. Its barrier is r²SCAN's highest saddle over the start, with no zero-point energy or correction for images. Where it has several, those within 0.1 eV of that one were tested too, and some lower ones, as where its prefactor is large. Its rate adds the waiting time over any of them that lengthens the wait by a quarter or more in some method. An untested one may still be the slowest. A rate is along that one way, and counts no time in any minimum but the start. A hop's end may fall further. A single hop may be undone, so these aren't the activation energies of diffusion. Climbing-image nudged elastic bands (NEBs) ran towards the likeliest neighbouring minima. A saddle was sought at each hump, and any that converged was relaxed down both sides, until saddles, or NEBs with no hump, joined the two ends, or a few rounds had run. The lowest hops found are given, with each sort of end in turn. Rates are from harmonic transition-state theory with quantum modes and no thermal expansion, times Skodje and Truhlar's tunnelling factor for a parabolic barrier. A prefactor is one saddle's rate divided by exp(−barrier/kT), so it includes the zero-point energy, which the barrier leaves out. Every method's rate has r²SCAN's prefactor, in which any other mode within 15 cm⁻¹ of zero counts as 15. The modes are the whole cell's, at the lower cutoff. Structures and charges are r²SCAN's. In, Ga and Zn count as bonded to O within 2.65, 2.35 and 2.5 Å, and to H within 2.45, 2.2 and 2.25. A bond to O is broken or made if it passes that by 0.15 Å on both sides. Coordinates are in Å from the O, the vacant site, the H or the middle of two H.", "film's_making": "The film is modelled by 7 cubic, periodic and stoichiometric cells of 168 atoms, with no surface and no hydrogen of their own. A learned potential cooled each from a melt, at 10 K/ps from 1,900 to 700 K, at no pressure. 1 more of this film's cells was dropped for beginning to crystallise. r²SCAN relaxed the cells to zero pressure, though a cube keeps a shear stress of about 1 GPa, and aged them: it put a vacancy (neutral, and +2) or a proton at each O, or a hydride beside each metal atom, relaxed, undid that and relaxed again, and kept any form that was over 0.04 eV lower with no O–O or metal–metal bond. A wider search can still find lower ones. A sputtered or ALD film isn't made so, and its structure may differ.", "known_errors": "At 34 sites r²SCAN's search was repeated with twice the effort and another seed. Of their 50 lowest barriers, 37 stayed within 0.05 eV. The rest moved by a median of 24%, and three several-fold, mostly as the defect began in another form. At the full cutoff and with opposite finite differences, 12 hops' r²SCAN prefactors moved by 0.08 of a decade (root mean square; 20%), but the harmonic approximation itself wasn't tested. Converged again in cells eight times as large, in r²SCAN at the lower cutoff, 61 barriers moved by 0.10 eV (root mean square; 12% of their mean), and most where the defect rearranges the film widely. Nine more had saddles whose filled level lay over r²SCAN's conduction edge or within 0.3 eV of it, and at least four of those ionised. Even with their electrons kept at the defect, the nine fell by 25% on average (17% in HSE06 at those structures), and two by over 75%. At the same structures, 31 r²SCAN barriers differed in VASP by 0.05 eV (root mean square; 6%). Against the RPA at the same structures, 36 barriers of defects with H were on average 12% lower in r²SCAN, and 7 to 8% in HSE06 and DD-PBE0, while HISS's scattered by 12%. For 24 of bare vacancies, the root mean square difference was 5% in HSE06 and DD-PBE0, 10% in r²SCAN and 14% in HISS. ", "lab_check": "We found no measured barrier or rate that is known to be this defect's, so these values are unchecked. Models of films' anneals and transistors' drift that were built on like calculations have missed their tests against measurements.", "cell": {"atoms": "In36 Ga12 Zn24 O96", "side_Å": 12.87, "film's_density_g/cm³": 6.19}, "site": "cell 2, site 143 (In3Zn), an O that was chosen at random, apart from its cell's others", "charges": [{"charge": "+2", "start": {"vacant_O_site_in_the_perfect_film": {"its_metals_(and_how_many_O_each_has)": "Zn at 1.94 Å (4 O), In at 2.12 Å (5 O), In at 2.24 Å (6 O), In at 2.27 Å (6 O)", "Bader_charge_e": -1.29, "electron's_potential_energy_over_the_mean_at_O_eV": 0.15}}, "search": "11 relaxations at neighbouring places, 30 NEBs and 28 saddles, after pooling with another search in this cell", "hops": [{"hop": "the vacancy moves", "saddles_on_the_way": 2, "film's_change": {"furthest_move": "O by 1.97 Å", "move_over_0.5_Å": "8 O and 2 Zn", "bonds_broken": "1 In–O and 3 Zn–O", "bonds_made": "4 In–O, 1 Ga–O and 3 Zn–O"}, "saddle": {"its_unstable_mode_moves_most": "O", "moving_O's_metals": "In at 2.00 Å (4 O), In at 2.11 Å (5 O), Zn at 2.19 Å (4 O), Zn at 2.43 Å (4 O)", "atoms_within_3.5_Å_of_the_moving_O_xyz": "O 0.00 0.00 0.00; In -1.55 0.56 -1.14; In 0.30 -1.22 1.70; Zn 1.49 1.32 0.92; Zn 0.14 -1.68 -1.75; O 2.25 -0.48 0.86; O -1.74 -1.87 1.67; O -1.05 2.58 -1.34; O -1.70 -2.15 -1.45; O 2.16 1.36 -2.03; In 3.09 -0.34 -1.20; O -0.08 -0.57 -3.35; O -0.15 0.05 3.42; O 1.19 3.20 0.48; O 2.02 -2.16 -1.78; O -3.39 0.65 -0.15; Zn -0.84 3.36 0.47", "imaginary_wavenumber_cm⁻¹": 98}, "end": {"metals_about_the_emptied_site": "In3Zn"}, "end_over_the_start_eV": {"r²SCAN": -0.25, "HSE06": -0.11, "DD-PBE0": -0.1, "HISS": 0.08, "HSE06, relaxed": -0.13}, "barrier_eV": {"r²SCAN": 0.45, "HSE06": 0.55, "DD-PBE0": 0.56, "HISS": 0.75, "HSE06, relaxed": 0.56}, "barrier's_range_across_methods": {"eV": 0.31, "percent_of_their_mean": 54}, "zero-point_change_eV": -0.12, "other_saddles_that_slow_it": [{"over_r²SCAN's_highest_eV": {"r²SCAN": -0.2, "HSE06": -0.19, "DD-PBE0": -0.19, "HISS": -0.23}, "imaginary_wavenumber_cm⁻¹": 82, "zero-point_change_eV": -0.08, "prefactor_THz": {"100 °C": 230.0, "250 °C": 180.0, "400 °C": 160.0}}], "rates": {"100 °C": {"prefactor_THz": 2500.0, "log10_of_the_rate_per_second": {"r²SCAN": 9.4, "HSE06": 8.0, "DD-PBE0": 7.8, "HISS": 5.2, "HSE06, relaxed": 7.9}, "range_in_decades": 4.2}, "250 °C": {"prefactor_THz": 1600.0, "log10_of_the_rate_per_second": {"r²SCAN": 10.9, "HSE06": 9.9, "DD-PBE0": 9.7, "HISS": 7.9, "HSE06, relaxed": 9.8}, "range_in_decades": 2.9}, "400 °C": {"prefactor_THz": 1400.0, "log10_of_the_rate_per_second": {"r²SCAN": 11.7, "HSE06": 10.9, "DD-PBE0": 10.8, "HISS": 9.4, "HSE06, relaxed": 10.8}, "range_in_decades": 2.3}}, "notes": ["Its prefactor is unusually large, as the modes are much softer at the saddle. The harmonic rate may be too high.", "Its rates count the other saddle given too, while the barrier and the prefactor beside them are those of r²SCAN's highest alone. A height over it is from single points at both saddles, as the search left them, with spin tested only at a narrow gap. Relaxed HSE06 takes HSE06's."]}, {"hop": "the vacancy moves", "saddles_on_the_way": 3, "film's_change": {"furthest_move": "O by 2.64 Å", "move_over_0.5_Å": "7 O and 2 Zn", "bonds_broken": "3 In–O and 1 Zn–O", "bonds_made": "6 In–O, 1 Ga–O and 2 Zn–O"}, "saddle": {"its_unstable_mode_moves_most": "O", "moving_O's_metals": "Zn at 1.89 Å (4 O), In at 2.00 Å (5 O), In at 2.21 Å (5 O)", "atoms_within_3.5_Å_of_the_moving_O_xyz": "O 0.00 0.00 0.00; Zn -0.08 -1.81 -0.52; In -1.47 1.30 0.36; In 2.20 0.24 -0.07; O 1.66 -1.45 -1.36; O 1.72 0.26 2.13; O -0.75 1.54 2.46; O 1.95 2.11 -0.99; In -0.05 -0.40 3.10; O -2.73 0.59 -1.41; O 0.15 -3.06 1.23; O -1.73 -2.66 -1.02; O -0.99 3.28 -0.05; Zn 1.17 2.14 2.44", "imaginary_wavenumber_cm⁻¹": 43}, "end": {"metals_about_the_emptied_site": "In2Zn2"}, "end_over_the_start_eV": {"r²SCAN": 0.8, "HSE06": 1.01, "DD-PBE0": 1.03, "HISS": 1.32, "HSE06, relaxed": 0.96}, "barrier_eV": {"r²SCAN": 1.13, "HSE06": 1.28, "DD-PBE0": 1.3, "HISS": 1.57}, "barrier's_range_across_methods": {"eV": 0.44, "percent_of_their_mean": 34}, "zero-point_change_eV": -0.06, "rates": {"100 °C": {"prefactor_THz": 27.0, "log10_of_the_rate_per_second": {"r²SCAN": -1.8, "HSE06": -3.8, "DD-PBE0": -4.1, "HISS": -7.8}, "range_in_decades": 6.0}, "250 °C": {"prefactor_THz": 21.0, "log10_of_the_rate_per_second": {"r²SCAN": 2.4, "HSE06": 1.0, "DD-PBE0": 0.8, "HISS": -1.8}, "range_in_decades": 4.3}, "400 °C": {"prefactor_THz": 18.0, "log10_of_the_rate_per_second": {"r²SCAN": 4.8, "HSE06": 3.7, "DD-PBE0": 3.5, "HISS": 1.5}, "range_in_decades": 3.3}}, "notes": ["At the saddle, a run in relaxed HSE06 failed."]}, {"hop": "the vacancy moves", "saddles_on_the_way": 5, "film's_change": {"furthest_move": "O by 3.19 Å", "move_over_0.5_Å": "10 O, 1 Zn and 1 In", "bonds_broken": "7 In–O and 2 Zn–O", "bonds_made": "8 In–O, 1 Ga–O and 2 Zn–O"}, "saddle": {"its_unstable_mode_moves_most": "O", "moving_O's_metals": "In at 2.02 Å (5 O), In at 2.03 Å (5 O), Zn at 2.40 Å (5 O)", "atoms_within_3.5_Å_of_the_moving_O_xyz": "O 0.00 0.00 0.00; In -0.43 0.99 -1.71; In 1.68 -0.48 1.03; Zn -0.11 -2.16 -1.06; O 0.96 -2.48 0.65; O -1.24 -0.97 -2.29; O -2.45 1.18 -1.02; O 2.64 1.43 0.71; O 1.20 0.69 2.83; In -0.45 1.95 2.61; In -3.21 0.64 0.92; O 0.55 3.05 -1.46", "imaginary_wavenumber_cm⁻¹": 110}, "end": {"metals_about_the_emptied_site": "In4"}, "end_over_the_start_eV": {"r²SCAN": 0.9, "HSE06": 1.03, "DD-PBE0": 1.05, "HISS": 1.33, "HSE06, relaxed": 0.99}, "barrier_eV": {"r²SCAN": 1.29, "HSE06": 1.27, "DD-PBE0": 1.28, "HISS": 1.39, "HSE06, relaxed": 1.27}, "barrier's_range_across_methods": {"eV": 0.12, "percent_of_their_mean": 9}, "zero-point_change_eV": -0.01, "other_saddles_that_slow_it": [{"over_r²SCAN's_highest_eV": {"r²SCAN": -0.01, "HSE06": 0.09, "DD-PBE0": 0.1, "HISS": 0.26}, "imaginary_wavenumber_cm⁻¹": 32, "zero-point_change_eV": -0.08, "prefactor_THz": {"100 °C": 1500.0, "250 °C": 1100.0, "400 °C": 960.0}}], "rates": {"100 °C": {"prefactor_THz": 18.0, "log10_of_the_rate_per_second": {"r²SCAN": -4.1, "HSE06": -4.0, "DD-PBE0": -4.2, "HISS": -7.1, "HSE06, relaxed": -4.0}, "range_in_decades": 3.1}, "250 °C": {"prefactor_THz": 18.0, "log10_of_the_rate_per_second": {"r²SCAN": 0.8, "HSE06": 1.0, "DD-PBE0": 0.8, "HISS": -0.9, "HSE06, relaxed": 1.0}, "range_in_decades": 1.9}, "400 °C": {"prefactor_THz": 18.0, "log10_of_the_rate_per_second": {"r²SCAN": 3.6, "HSE06": 3.7, "DD-PBE0": 3.6, "HISS": 2.4, "HSE06, relaxed": 3.7}, "range_in_decades": 1.3}}, "notes": ["Its rates count the other saddle given too, while the barrier and the prefactor beside them are those of r²SCAN's highest alone. A height over it is from single points at both saddles, as the search left them, with spin tested only at a narrow gap. Relaxed HSE06 takes HSE06's."]}]}, {"charge": "0", "start": {"vacant_O_site_in_the_perfect_film": {"its_metals_(and_how_many_O_each_has)": "Zn at 1.94 Å (4 O), In at 2.12 Å (5 O), In at 2.24 Å (6 O), In at 2.27 Å (6 O)", "Bader_charge_e": -1.29, "electron's_potential_energy_over_the_mean_at_O_eV": 0.15}, "trapped_electrons": {"of_the_highest_filled_level": "In with 4 O has 22% (and gains 0.71 e), Zn with 3 O has 17% (and gains 0.31 e)", "closest_of_those_metals": "In–Zn at 2.63 Å, against 3.18 in the perfect film"}}, "search": "12 relaxations at neighbouring places, 14 NEBs and 13 saddles", "ionising": "It can give electrons to the conduction band. In r²SCAN the lowest such way found has its top 0.51 eV over the start. That is only an upper bound, and has no rate, since the band lies well over its true edge at this k-point.", "hops": "None with a converged saddle and its electrons trapped all the way was found within about 3.5 eV, which doesn't show that there is none."}], "note_on_the_runs": "A run of rough relaxations has up to four, with the time of all and the steps of the longest.", "run_times": ["rough r²SCAN relaxations of a search, in our DFT code, 6 runs (167 atoms): 271 to 368 s each on 8 vCPUs (AMD EPYC).", "rough r²SCAN bands, with their saddles and descents, in our DFT code, 44 runs (167 atoms): 119 to 2,001 s each on 8 vCPUs (AMD EPYC).", "a rough r²SCAN saddle and its descents, in our DFT code, 2 runs (167 atoms): 364 to 505 s each on 4 vCPUs (AMD EPYC 9755).", "r²SCAN saddle search and single point, in our DFT code, 4 runs (167 atoms): 235 to 349 s each on 8 vCPUs (AMD EPYC, Intel Xeon).", "single points in HSE06, DD-PBE0, HISS, with the search for lower states, in our DFT code (167 atoms): 38 s on one H100.", "HSE06 saddle search and single point, in our DFT code (167 atoms): 30 s on one H100.", "r²SCAN relaxation and single point, in our DFT code, 3 runs (167 atoms): 208 to 322 s each on 8 vCPUs (AMD EPYC).", "single points in HSE06, DD-PBE0, HISS, with the search for lower states, in our DFT code, 5 runs (167 atoms): 46 to 53 s each on one H200.", "HSE06 relaxation and single point, in our DFT code, 3 runs (167 atoms): 21 to 28 s each on one H200.", "the whole cell's rough r²SCAN force constants, by finite differences, in our DFT code, 3 runs (167 atoms): 175 to 178 s each on one H200.", "the whole cell's rough r²SCAN force constants, by finite differences, in our DFT code, 3 runs (167 atoms): 179 to 222 s each on one H100.", "HSE06 saddle search and single point, in our DFT code (167 atoms): 31 s on one H200.", "single points in r²SCAN, HSE06, DD-PBE0, HISS, with the search for lower states, in our DFT code, 4 runs (167 atoms): 42 to 62 s each on one H100."]}